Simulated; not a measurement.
{"film": "amorphous InGaZnO₄", "defect": "an oxygen vacancy", "series": "Oxygen vacancies in amorphous InGaZnO₄, from site to site", "method": "Plane-wave PAW DFT in our DFT code, at the one k-point (¼, ¼, ¼) and at the film's own fixed lattice. r²SCAN found the structures, with the middle of a smooth cutoff at 330 eV in the searches and then at 540 eV. HSE06, DD-PBE0 and HISS are single points at those structures, at 510 eV. DD-PBE0 has 1/ε∞ = 0.276 of exact exchange, by the film's calculated ε∞, and HISS is a double range-separated hybrid. An even number of electrons was relaxed without spin, and then tested for a lower magnetic state in r²SCAN, but in the hybrids only at saddles with a narrow gap. \"HSE06, relaxed\" is no single point, but has each structure converged again in HSE06. At each charge DFT relaxed starting structures about the site, and for a full shell that stayed there a learned potential proposed more. The lowest form at the site was taken, which needn't be the lowest in the cell. Where hops were searched, it then settled, step by step, into any lower minimum that it reaches with its electrons kept, either over less than 0.2 eV or, if that minimum is no hop away, by a way no higher than its lowest hop. Values are for the settled form unless they say otherwise. A vacancy lies at that O site of the perfect film which is left over when all O are matched to those by the least movement, so it can move while trapped electrons stay on some of the same metals. An ionised one often settles at another site, and its main level then includes that move. Annealing, which wasn't done, would let an ionised one find lower sites and the glass close up further about it, and so raise its levels. A hop moves an O or H by over 1.5 Å to another site, or changes what an H is bonded to. It keeps any trapped electrons at every minimum and saddle on its way, and in r²SCAN has a barrier back of at least 0.15 eV. Its barrier is r²SCAN's highest saddle over the start, with no zero-point energy or correction for images. Where it has several, those within 0.1 eV of that one were tested too, and some lower ones, as where its prefactor is large. Its rate adds the waiting time over any of them that lengthens the wait by a quarter or more in some method. An untested one may still be the slowest. A rate is along that one way, and counts no time in any minimum but the start. A hop's end may fall further. A single hop may be undone, so these aren't the activation energies of diffusion. Climbing-image nudged elastic bands (NEBs) ran towards the likeliest neighbouring minima. A saddle was sought at each hump, and any that converged was relaxed down both sides, until saddles, or NEBs with no hump, joined the two ends, or a few rounds had run. The lowest hops found are given, with each sort of end in turn. Rates are from harmonic transition-state theory with quantum modes and no thermal expansion, times Skodje and Truhlar's tunnelling factor for a parabolic barrier. A prefactor is one saddle's rate divided by exp(−barrier/kT), so it includes the zero-point energy, which the barrier leaves out. Every method's rate has r²SCAN's prefactor, in which any other mode within 15 cm⁻¹ of zero counts as 15. The modes are the whole cell's, at the lower cutoff. Structures and charges are r²SCAN's. In, Ga and Zn count as bonded to O within 2.65, 2.35 and 2.5 Å, and to H within 2.45, 2.2 and 2.25. A bond to O is broken or made if it passes that by 0.15 Å on both sides. Coordinates are in Å from the O, the vacant site, the H or the middle of two H.", "film's_making": "The film is modelled by 8 cubic, periodic and stoichiometric cells of 168 atoms, with no surface and no hydrogen of their own. A learned potential cooled each from a melt, at 10 K/ps from 1,900 to 700 K, at no pressure. r²SCAN relaxed the cells to zero pressure, though a cube keeps a shear stress of about 1 GPa, and aged them: it put a vacancy (neutral, and +2) or a proton at each O, or a hydride beside each metal atom, relaxed, undid that and relaxed again, and kept any form that was over 0.04 eV lower with no O–O or metal–metal bond. A wider search can still find lower ones. A sputtered or ALD film isn't made so, and its structure may differ.", "known_errors": "At 34 sites r²SCAN's search was repeated with twice the effort and another seed. Of their 50 lowest barriers, 37 stayed within 0.05 eV. The rest moved by a median of 24%, and three several-fold, mostly as the defect began in another form. At the full cutoff and with opposite finite differences, 12 hops' r²SCAN prefactors moved by 0.08 of a decade (root mean square; 20%), but the harmonic approximation itself wasn't tested. Converged again in cells eight times as large, in r²SCAN at the lower cutoff, 61 barriers moved by 0.10 eV (root mean square; 12% of their mean), and most where the defect rearranges the film widely. Nine more had saddles whose filled level lay over r²SCAN's conduction edge or within 0.3 eV of it, and at least four of those ionised. Even with their electrons kept at the defect, the nine fell by 25% on average (17% in HSE06 at those structures), and two by over 75%. At the same structures, 31 r²SCAN barriers differed in VASP by 0.05 eV (root mean square; 6%). Against the RPA at the same structures, 36 barriers of defects with H were on average 12% lower in r²SCAN, and 7 to 8% in HSE06 and DD-PBE0, while HISS's scattered by 12%. For 24 of bare vacancies, the root mean square difference was 5% in HSE06 and DD-PBE0, 10% in r²SCAN and 14% in HISS. ", "lab_check": "We found no measured barrier or rate that is known to be this defect's, so these values are unchecked. Models of films' anneals and transistors' drift that were built on like calculations have missed their tests against measurements.", "cell": {"atoms": "In24 Ga24 Zn24 O96", "side_Å": 12.92, "film's_density_g/cm³": 5.84}, "site": "cell 3, site 109 (InZn3), an O that was chosen at random, apart from its cell's others", "charges": [{"charge": "+2", "start": {"vacant_O_site_in_the_perfect_film": {"its_metals_(and_how_many_O_each_has)": "Zn at 1.90 Å (4 O), Zn at 1.97 Å (5 O), In at 2.11 Å (6 O), Zn at 2.26 Å (5 O)", "Bader_charge_e": -1.28, "electron's_potential_energy_over_the_mean_at_O_eV": 0.68}}, "search": "12 relaxations at neighbouring places, 37 NEBs and 35 saddles", "hops": [{"hop": "the vacancy moves", "saddles_on_the_way": 3, "at_the_highest": "a rearrangement on the way", "film's_change": {"furthest_move": "O by 2.55 Å", "move_over_0.5_Å": "7 O, 1 Ga, 3 Zn and 1 In", "bonds_broken": "3 In–O, 1 Ga–O and 2 Zn–O", "bonds_made": "1 In–O, 1 Ga–O and 4 Zn–O"}, "saddle": {"its_unstable_mode_moves_most": "Ga", "moving_O's_metals": "Ga at 1.82 Å (4 O), In at 2.08 Å (5 O), Ga at 2.25 Å (5 O)", "atoms_within_3.5_Å_of_the_moving_O_xyz": "O 0.00 0.00 0.00; Ga -1.04 0.29 1.47; In 2.05 0.39 0.05; Ga -0.14 -2.10 -0.81; O 1.66 -1.65 -1.08; O -1.57 -1.38 -1.72; O -2.73 0.20 0.77; O -0.72 -1.07 2.63; O -0.88 2.10 1.93; In -2.82 0.33 -1.28; O 2.55 -0.62 1.81; O -0.44 -3.27 0.65; O 2.77 0.82 -1.86", "imaginary_wavenumber_cm⁻¹": 113}, "end": {"metals_about_the_emptied_site": "InGaZn"}, "end_over_the_start_eV": {"r²SCAN": -0.45, "HSE06": -0.48, "DD-PBE0": -0.49, "HISS": -0.51, "HSE06, relaxed": -0.45}, "barrier_eV": {"r²SCAN": 1.21, "HSE06": 1.37, "DD-PBE0": 1.4, "HISS": 1.62, "HSE06, relaxed": 1.41}, "barrier's_range_across_methods": {"eV": 0.42, "percent_of_their_mean": 30}, "zero-point_change_eV": -0.09, "rates": {"100 °C": {"prefactor_THz": 320.0, "log10_of_the_rate_per_second": {"r²SCAN": -1.8, "HSE06": -4.0, "DD-PBE0": -4.4, "HISS": -7.4, "HSE06, relaxed": -4.5}, "range_in_decades": 5.6}, "250 °C": {"prefactor_THz": 230.0, "log10_of_the_rate_per_second": {"r²SCAN": 2.7, "HSE06": 1.2, "DD-PBE0": 0.9, "HISS": -1.3, "HSE06, relaxed": 0.8}, "range_in_decades": 4.0}, "400 °C": {"prefactor_THz": 200.0, "log10_of_the_rate_per_second": {"r²SCAN": 5.3, "HSE06": 4.1, "DD-PBE0": 3.8, "HISS": 2.2, "HSE06, relaxed": 3.8}, "range_in_decades": 3.1}}}, {"hop": "the vacancy moves", "saddles_on_the_way": 3, "at_the_highest": "a rearrangement on the way", "film's_change": {"furthest_move": "O by 2.61 Å", "move_over_0.5_Å": "17 O, 3 Zn, 3 In and 3 Ga", "bonds_broken": "6 In–O, 3 Ga–O and 3 Zn–O", "bonds_made": "3 In–O, 4 Ga–O and 3 Zn–O"}, "saddle": {"its_unstable_mode_moves_most": "O", "moving_O's_metals": "Ga at 1.83 Å (4 O), Zn at 1.97 Å (5 O), In at 2.57 Å (6 O)", "atoms_within_3.5_Å_of_the_moving_O_xyz": "O 0.00 0.00 0.00; Ga 0.18 1.34 -1.23; Zn 0.29 0.61 1.85; In 2.12 -1.44 0.02; Zn -2.41 -0.84 -0.30; O 1.40 -1.26 1.97; O -1.36 2.30 -1.12; O 0.66 -2.57 -1.28; O -1.90 -0.48 -2.25; O 0.68 0.66 -2.90; O 2.20 1.33 1.89; O 1.54 2.63 -0.96; In -0.11 -1.46 -2.85; O -0.74 2.37 2.04; In -2.43 1.97 0.91", "imaginary_wavenumber_cm⁻¹": 135}, "end": {"metals_about_the_emptied_site": "InGa2Zn"}, "end_over_the_start_eV": {"r²SCAN": 0.56, "HSE06": 0.67, "DD-PBE0": 0.71, "HISS": 0.93, "HSE06, relaxed": 0.71}, "barrier_eV": {"r²SCAN": 1.22, "HSE06": 1.4, "DD-PBE0": 1.45, "HISS": 1.76, "HSE06, relaxed": 1.44}, "barrier's_range_across_methods": {"eV": 0.54, "percent_of_their_mean": 37}, "zero-point_change_eV": -0.1, "other_saddles_that_slow_it": [{"over_r²SCAN's_highest_eV": {"r²SCAN": -0.16, "HSE06": -0.18, "DD-PBE0": -0.19, "HISS": -0.26}, "imaginary_wavenumber_cm⁻¹": 95, "zero-point_change_eV": -0.07, "prefactor_THz": {"100 °C": 29.0, "250 °C": 21.0, "400 °C": 18.0}}], "rates": {"100 °C": {"prefactor_THz": 140.0, "log10_of_the_rate_per_second": {"r²SCAN": -2.4, "HSE06": -4.8, "DD-PBE0": -5.4, "HISS": -9.7, "HSE06, relaxed": -5.3}, "range_in_decades": 7.3}, "250 °C": {"prefactor_THz": 89.0, "log10_of_the_rate_per_second": {"r²SCAN": 2.1, "HSE06": 0.4, "DD-PBE0": 0.0, "HISS": -3.0, "HSE06, relaxed": 0.0}, "range_in_decades": 5.1}, "400 °C": {"prefactor_THz": 74.0, "log10_of_the_rate_per_second": {"r²SCAN": 4.6, "HSE06": 3.3, "DD-PBE0": 3.0, "HISS": 0.7, "HSE06, relaxed": 3.0}, "range_in_decades": 4.0}}, "notes": ["Its rates count the other saddle given too, while the barrier and the prefactor beside them are those of r²SCAN's highest alone. A height over it is from single points at both saddles, as the search left them, with spin tested only at a narrow gap. Relaxed HSE06 takes HSE06's."]}, {"hop": "the vacancy moves", "saddles_on_the_way": 3, "at_the_highest": "a rearrangement on the way", "film's_change": {"furthest_move": "O by 2.11 Å", "move_over_0.5_Å": "5 O, 2 Zn and 1 Ga", "bonds_broken": "1 In–O, 2 Ga–O and 2 Zn–O", "bonds_made": "2 In–O, 2 Ga–O and 3 Zn–O"}, "saddle": {"its_unstable_mode_moves_most": "O", "moving_O's_metals": "Zn at 1.95 Å (4 O), Zn at 1.99 Å (5 O), Zn at 2.10 Å (4 O), In at 2.63 Å (6 O)", "atoms_within_3.5_Å_of_the_moving_O_xyz": "O 0.00 0.00 0.00; Zn -1.56 -0.51 -1.06; Zn 1.38 1.21 0.77; Zn -0.78 -0.38 1.91; In -1.18 2.32 -0.34; O -2.31 -1.12 0.83; O 0.77 0.53 2.56; Ga 1.25 -2.56 0.51; O 2.50 1.09 -1.20; O 0.43 2.97 0.87; O -0.15 2.28 -2.29; O -2.56 1.09 -1.68; O -0.04 -3.35 -0.38; O -2.58 1.94 1.28", "imaginary_wavenumber_cm⁻¹": 177}, "end": {"metals_about_the_emptied_site": "InGaZn2"}, "end_over_the_start_eV": {"r²SCAN": 0.23, "HSE06": 0.33, "DD-PBE0": 0.33, "HISS": 0.4, "HSE06, relaxed": 0.38}, "barrier_eV": {"r²SCAN": 1.23, "HSE06": 1.34, "DD-PBE0": 1.38, "HISS": 1.56, "HSE06, relaxed": 1.39}, "barrier's_range_across_methods": {"eV": 0.32, "percent_of_their_mean": 24}, "zero-point_change_eV": -0.07, "rates": {"100 °C": {"prefactor_THz": 11.0, "log10_of_the_rate_per_second": {"r²SCAN": -3.6, "HSE06": -5.1, "DD-PBE0": -5.6, "HISS": -8.0, "HSE06, relaxed": -5.7}, "range_in_decades": 4.4}, "250 °C": {"prefactor_THz": 8.3, "log10_of_the_rate_per_second": {"r²SCAN": 1.0, "HSE06": 0.0, "DD-PBE0": -0.3, "HISS": -2.1, "HSE06, relaxed": -0.4}, "range_in_decades": 3.1}, "400 °C": {"prefactor_THz": 7.4, "log10_of_the_rate_per_second": {"r²SCAN": 3.6, "HSE06": 2.8, "DD-PBE0": 2.6, "HISS": 1.2, "HSE06, relaxed": 2.5}, "range_in_decades": 2.4}}}]}, {"charge": "0", "start": {"vacant_O_site_in_the_perfect_film": {"its_metals_(and_how_many_O_each_has)": "Zn at 1.90 Å (4 O), Zn at 1.97 Å (5 O), In at 2.11 Å (6 O), Zn at 2.26 Å (5 O)", "Bader_charge_e": -1.28, "electron's_potential_energy_over_the_mean_at_O_eV": 0.68}, "trapped_electrons": {"of_the_highest_filled_level": "In with 5 O has 15% (and gains 0.58 e), Zn with 4 O has 14% (and gains 0.26 e), Zn with 4 O has 10% (and gains 0.20 e)", "closest_of_those_metals": "In–Zn at 2.71 Å, against 2.96 in the perfect film"}}, "search": "13 relaxations at neighbouring places, 15 NEBs and 11 saddles", "ionising": "It can give electrons to the conduction band. In r²SCAN the lowest such way found has its top 0.03 eV over the start. That is only an upper bound, and has no rate, since the band lies well over its true edge at this k-point.", "hops": "None with a converged saddle and its electrons trapped all the way was found within about 3.5 eV, which doesn't show that there is none."}], "note_on_the_runs": "A run of rough relaxations has up to four, with the time of all and the steps of the longest.", "run_times": ["rough r²SCAN relaxations of a search, in our DFT code, 7 runs (167 atoms): 52 to 349 s each on 8 vCPUs (AMD EPYC).", "rough r²SCAN bands, with their saddles and descents, in our DFT code, 52 runs (167 atoms): 64 to 1,764 s each on 8 vCPUs (AMD EPYC).", "r²SCAN saddle search and single point, in our DFT code, 3 runs (167 atoms): 257 to 314 s each on 8 vCPUs (AMD EPYC).", "single points in HSE06, DD-PBE0, HISS, with the search for lower states, in our DFT code, 5 runs (167 atoms): 38 to 45 s each on one H200.", "HSE06 saddle search and single point, in our DFT code, 3 runs (167 atoms): 30 to 41 s each on one H200.", "r²SCAN relaxation and single point, in our DFT code, 4 runs (167 atoms): 205 to 342 s each on 8 vCPUs (AMD EPYC).", "single points in HSE06, DD-PBE0, HISS, with the search for lower states, in our DFT code (167 atoms): 45 s on one H100.", "HSE06 relaxation and single point, in our DFT code, 3 runs (167 atoms): 20 to 29 s each on one H200.", "the whole cell's rough r²SCAN force constants, by finite differences, in our DFT code, 4 runs (167 atoms): 162 to 204 s each on one H200.", "the whole cell's rough r²SCAN force constants, by finite differences, in our DFT code (167 atoms): 182 s on one H100.", "single points in r²SCAN, HSE06, DD-PBE0, HISS, with the search for lower states, in our DFT code, 2 runs (167 atoms): 44 to 61 s each on one H100."]}